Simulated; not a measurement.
{"formula": "K2SiO2(OH)2·5H2O", "space_group": "P2_1", "property": "effective masses", "method": {"name": "r²SCAN+rVV10 without spin–orbit coupling or phonons, as the bare bands' conductivity masses, averaged over each edge's carriers at 300 K", "program": "The DFT code and BoltzTraP2 26.3.1", "known_error": "We have no test on bands as narrow as its holes', whose masses depend strongly on the functional, and whose real carriers often hop as small polarons, while in our tests the electrons' masses of 12 semiconductors were 8% off HSE06's."}, "notes": ["A carrier's mass is the harmonic mean over directions.", "The distance to the next band is the least at one k-point, among the states within 0.1 eV of the edge.", "A density-of-states mass gives the effective density of states at 300 K, and can lie under the conductivity mass where a band isn't parabolic.", "Values are capped at 50 mₑ. A heavier mass is only rough, and the interpolation's noise can make it far too light.", "Coordinates of k are in the reciprocal axes of the conventional cell.", "The remaining notes are on the crystal's structure and ground state.", "The gap in r²SCAN+rVV10 is typically 20 to 30% too narrow, by our tests."], "values": {"electron_mass_mₑ": 0.52, "electron_masses_by_direction_mₑ": {"at 26° from [10−1]": 0.53, "across that direction": 0.51}, "electron_mass_within_layers_mₑ": 0.51, "electron_density_of_states_mass_mₑ": 0.51, "effective_density_of_conduction_states_at_300_K_per_cm3": 9.2e+18, "conduction_bottom_at": "Γ", "distance_to_the_next_conduction_band_eV": 1.04, "hole_mass_mₑ": 12, "hole_masses_by_direction_mₑ": {"along a": 5.1, "along b": 20, "normal to the ab plane": "over 50"}, "hole_mass_within_layers_mₑ": 24, "hole_density_of_states_mass_mₑ": 11, "effective_density_of_valence_states_at_300_K_per_cm3": 8.8e+20, "valence_top_at": "zone-boundary point k = (0.5, 0, 0)", "distance_to_the_next_valence_band_eV": 0.0}, "structure": {"cell": {"a": 6.567, "b": 5.892, "c": 11.804, "beta": 96.86}, "sites": [["K", "2a", 0.061, 0, 0.1393], ["K", "2a", 0.3988, 0.8875, 0.3973], ["H", "2a", 0.0754, 0.4928, 0.6175], ["H", "2a", 0.0748, 0.7383, 0.6731], ["H", "2a", 0.044, 0.5243, 0.2415], ["H", "2a", 0.122, 0.1994, 0.5129], ["H", "2a", 0.1893, 0.1371, 0.6449], ["H", "2a", 0.2622, 0.5316, 0.1894], ["H", "2a", 0.3129, 0.677, 0.0149], ["H", "2a", 0.3303, 0.2926, 1.0001], ["H", "2a", 0.4071, 0.8695, 0.6705], ["H", "2a", 0.4236, 0.4113, 0.852], ["H", "2a", 0.3635, 0.4078, 0.3421], ["H", "2a", 0.4733, 0.1477, 0.1627], ["Si", "2a", 0.3201, 0.9682, 0.8836], ["O", "2a", 0.014, 0.1238, 0.37], ["O", "2a", 0.1942, 0.2546, 0.5853], ["O", "2a", 0.205, 0.9414, 0.756], ["O", "2a", 0.2211, 0.7778, 0.9663], ["O", "2a", 0.1853, 0.5864, 0.2514], ["O", "2a", 0.2564, 0.2222, 0.9284], ["O", "2a", 0.434, 0.4353, 0.1029], ["O", "2a", 0.5105, 0.8435, 0.6181], ["O", "2a", 0.4759, -0.0105, 0.1883]], "relaxed_in": "r²SCAN+rVV10", "starting_structure": "a guess, made by putting other elements into another crystal's structure, and relaxing or resizing it with learned potentials"}, "ground_state": {"method": "r²SCAN+rVV10", "program": "dft", "energy_above_hull_meV_per_atom": 0, "magnetic_order": "none"}, "notes_on_the_results": {"notes": ["Holes, whose edge lies at the zone-boundary point k = (0.5, 0, 0): 5.06 mₑ along a, 20.4 along b and 420 normal to the ab plane, with a harmonic mean of 12.0. Within the layers the mass runs from 20.4 mₑ along b to 29.6 along [101], with a harmonic mean of 24.2. Their density-of-states mass, with all bands and valleys, is 10.7 mₑ. At the edge's own wavevector, the next band lies 0.12 eV lower. Among the states within 0.1 eV of the edge, that vertical distance falls to zero."]}, "run_times": {"this_property": ["r²SCAN+rVV10 single point with band energies, 5 runs (48 atoms, 24 k-points): from 18 s (bands at 40 k-points) to 2.4 min (bands at 163 k-points) on 16 vCPUs, summing to 6.3 min.", "BoltzTraP2, band interpolation and Boltzmann transport (48 atoms, 6 bands, 374 irreducible k-points): 5 s on 4 vCPUs (AMD EPYC).", "Together these used 1.7 vCPU-hours."]}}